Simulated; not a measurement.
{"property": "segregation of a dopant, solute or vacancy to a planar fault", "host": "Ge", "host_structure": "diamond-cubic", "fault": "intrinsic stacking fault on (1 1 1)", "guest": "interstitial Cr, at a charge of +1", "series": ["Interstitials at the intrinsic stacking fault on (1 1 1) in diamond-cubic Ge"], "definition": "A segregation energy is that of the cell with the guest at a site, less that with it at the reference, 11.9 Å from the fault's middle. A negative one means that the fault binds the guest. The cell has a uniform background of opposite charge, and no free carriers. The record is for this charge alone, which needn't be the stable one.", "method": "r²SCAN in VASP 6.6.1, with plane waves and PAW, in a fixed periodic cell of 192 sites, in which the faults lie 26 Å apart and the guest 13.9 Å from its images. The learned potential PET-MAD, which knows no charge, relaxed 16 starts, in the empty spheres and bonds near the fault and far from it. r²SCAN relaxed every atom from 12 starts, among them the potential's lowest forms, shaken and without symmetry. It took the PAW files Ge and Cr_pv, and our own optimiser moved the atoms. Any Bader charges are critic2's, on VASP's grid, and any moments are within the PAW spheres. The plane waves had a cutoff of 350 eV, with Gaussian smearing of 0.01 eV, and energies are taken to zero width. The k-mesh was 2×2×1, shifted off Γ. Each final structure was run with and without spin, unless it had closed shells and a gap of over 0.4 eV, and the lower state kept. HSE06 and PBEsol repeated the main sites as single points on r²SCAN's structures, at 350 and 350 eV. The structures were scaled by 1.004 for PBEsol, which brings the pure host to that functional's own volume. HSE06 began from r²SCAN's spin, at the one k-point (¼, ¼, ¼) and with a coarser grid for the orbitals, and its energies add r²SCAN's change from those to its own mesh and grid. There is no spin–orbit coupling, and no vibration or temperature. Neighbours are listed out to 3.00 Å, or to 1.22 times the nearest one's distance if that is more. The clean fault's and the perfect crystal's values are from smaller cells, with their own meshes and cutoffs. VASP's warning BRMIX is harmless where it comes from starting a charged cell with neutral atoms' densities.", "known_errors": "No segregation energy has been checked against a measurement. Wider or longer cells moved ten guests' energies by 0.003 eV (3%) on average, and at most by 0.019. A search with about three times the starts, and harder shakes, changed one of 32 cases drawn at random by over 0.01 eV: an interstitial H, by 0.08. None of those guests had a lone pair. Any checks and tests that are quoted were made in another program, our DFT code, on like cells. On 33 cases in semiconductors, the two programs' segregation energies differed on average by 0.005 eV (2%) in r²SCAN and 0.004 (2%) in HSE06, and at most by 0.04 of 1.5 eV.", "segregation_energy_on_the_lowest_site_found_in_the_fault's_own_layers_eV": {"r2SCAN": -0.086, "HSE06": -0.127, "PBEsol": -0.018}, "agreement": "The methods agree on the sign. They span 0.109, or 142% of their mean size.", "sites": [{"height_ang": 0.02, "segregation_energy_eV": {"r2SCAN": 0.234}, "r2SCAN": {"neighbours_ang": "3 Ge at 2.510, 3 Ge at 2.513", "bader_charge_e": 0.7, "moment_muB": 3.72, "gap_on_a_mesh_that_misses_the_band_edges_eV": 0.5}}, {"height_ang": 1.65, "segregation_energy_eV": {"r2SCAN": -0.086, "HSE06": -0.127, "PBEsol": -0.018}, "r2SCAN": {"neighbours_ang": "4 Ge at 2.692, 2 Ge at 2.698, 4 Ge at 3.130, 2 Ge at 3.135", "bader_charge_e": 0.8, "moment_muB": 3.98, "gap_on_a_mesh_that_misses_the_band_edges_eV": 0.7}}, {"height_ang": -1.65, "segregation_energy_eV": {"r2SCAN": 0.249}, "r2SCAN": {"neighbours_ang": "2 Ge at 2.413, 3 Ge at 2.659, 3 Ge at 2.665", "bader_charge_e": 0.7, "moment_muB": 3.64, "gap_on_a_mesh_that_misses_the_band_edges_eV": 0.58}}, {"height_ang": -4.5, "segregation_energy_eV": {"r2SCAN": -0.026}, "r2SCAN": {"neighbours_ang": "3 Ge at 2.571, 1 Ge at 2.593, 3 Ge at 2.865, 1 Ge at 2.888, 2 Ge at 2.893", "bader_charge_e": 0.7, "moment_muB": 3.86, "gap_on_a_mesh_that_misses_the_band_edges_eV": 0.77}}, {"height_ang": -5.35, "segregation_energy_eV": {"r2SCAN": -0.005}, "r2SCAN": {"neighbours_ang": "3 Ge at 2.578, 1 Ge at 2.582, 2 Ge at 2.870, 1 Ge at 2.873, 3 Ge at 2.879", "bader_charge_e": 0.7, "moment_muB": 3.86, "gap_on_a_mesh_that_misses_the_band_edges_eV": 0.81}}, {"height_ang": -11.08, "segregation_energy_eV": {"r2SCAN": 0.002}, "r2SCAN": {"neighbours_ang": "3 Ge at 2.576, 1 Ge at 2.584, 3 Ge at 2.872, 3 Ge at 2.880", "bader_charge_e": 0.7, "moment_muB": 3.86, "gap_on_a_mesh_that_misses_the_band_edges_eV": 0.78}}, {"height_ang": -11.89, "role": "the reference", "stands_at_eV": 0.0, "r2SCAN": {"neighbours_ang": "1 Ge at 2.574, 3 Ge at 2.580, 3 Ge at 2.870, 3 Ge at 2.882", "bader_charge_e": 0.7, "moment_muB": 3.86, "gap_on_a_mesh_that_misses_the_band_edges_eV": 0.78}}], "clean_fault_r2SCAN": {"energy_mJ_per_m2": 77.3, "expansion_along_the_normal_ang": 0.038, "volume_for_each_site_ang3": 22.94}, "perfect_crystal_r2SCAN": {"space_group": "Fd-3m (227)", "unstrained_cell_to_which_the_indices_refer": {"a_ang": 5.68, "b_ang": 5.68, "c_ang": 5.68, "alpha": 90.0, "beta": 90.0, "gamma": 90.0}, "bulk_modulus_at_fixed_shape_and_sites_GPa": 73, "unstrained_gap_on_its_own_denser_mesh_eV": 0.37}, "structures_r2SCAN": {"about": "The atoms are those nearest the guest, in Å from it, with z along the fault's normal.", "cell_ang": [[12.049, -6.957, 0.0], [0.0, 13.913, 0.0], [0.0, 0.0, 26.272]], "at_a_height_of_1.65_ang": ["Cr 0.000 0.000 0.000", "Ge -2.054 -1.185 -1.269", "Ge 2.058 -1.185 -1.269", "Ge 0.002 2.376 -1.269", "Ge -2.054 -1.185 1.279", "Ge 0.003 2.376 1.278", "Ge 2.059 -1.184 1.279", "Ge 0.003 -2.336 -2.082", "Ge -2.023 1.172 -2.082", "Ge -2.021 1.172 2.085", "Ge 0.004 -2.335 2.085", "Ge 2.028 1.172 -2.082", "Ge 2.028 1.172 2.085"], "at_the_reference": ["Cr 0.000 0.000 0.000", "Ge -0.001 0.000 2.574", "Ge 2.102 1.214 -0.871", "Ge -2.104 1.214 -0.870", "Ge -0.001 -2.428 -0.871", "Ge 2.031 1.173 1.650", "Ge -0.002 -2.348 1.650", "Ge -2.035 1.173 1.651", "Ge 2.029 -1.173 -1.676", "Ge -0.002 2.345 -1.676", "Ge -2.032 -1.172 -1.676"]}, "run_times": ["r²SCAN relaxation of the perfect crystal, in VASP (2 atoms): 169 s on 16 vCPUs (AMD EPYC).", "r²SCAN relaxation of a fault, with single points of it and of the perfect crystal, in VASP (16 atoms): 243 s on 32 vCPUs (AMD EPYC).", "a search of a guest's sites and forms on the learned potential PET-MAD (192 atoms): 143 s on 16 vCPUs (AMD EPYC).", "r²SCAN runs of the wide cell without a guest, in VASP, 2 runs (192 atoms): 540 to 1,916 s each on 32 vCPUs (AMD EPYC, Intel Xeon).", "r²SCAN relaxation and single point of a guest at one site, in VASP, 12 runs (193 atoms): 5,913 to 19,096 s each on 32 vCPUs (AMD EPYC, Intel Xeon).", "HSE06 single points on r²SCAN's structures, in VASP, 2 runs (193 atoms): 4,721 to 5,059 s each on 32 vCPUs (AMD EPYC).", "PBEsol search for the perfect crystal's volume, in VASP (2 atoms): 15 s on 16 vCPUs (AMD EPYC).", "PBEsol single points on r²SCAN's structures, in VASP, 2 runs (193 atoms): 1,305 to 3,583 s each on 32 vCPUs (AMD EPYC, Intel Xeon)."]}